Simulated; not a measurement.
{"property": "capture of carriers at a defect's level", "host": "zinc-blende GaSb", "formula": "GaSb", "space_group": "F-43m", "defect": "an interstitial H", "symbol": "H_i", "level": "(0/-1)", "method": "Every value is calculated by DFT, and not measured, in a plane-wave PAW program. The cell has 216 sites, on r²SCAN's lattice. Each charge's start came from a search of many sites, shapes and spins in r²SCAN and HSE06, on an earlier build. HSE06 relaxed those starts. To find two states that a downhill path joins, one charge's structure is then given the other charge and relaxed. There is no spin–orbit coupling, dispersion term, vibrational entropy or narrowing of the gap by vibrations.", "no_result_in_HSE06": "When the lowest H_i(-1) was given a hole, a carrier stayed spread over the cell as it relaxed. When the lowest H_i(0) was given an electron, it relaxed to a state 0.75 eV above the lowest H_i(-1). No two localised states with their level in the gap were obtained. So it has no curves, which doesn't show that the real defect lacks this level.", "run_times": ["HSE06 relaxation and search for lower electronic states in the DFT code, 4 runs (217 atoms): 53 to 69 s each on one H100."]}